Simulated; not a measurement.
{"material": "Fm-3m YH₂(111) on Pnma Cd₂GeAs₄(100)", "family": "metals on semiconductors and insulators", "design": {"substrate": "Cd2GeAs4", "film": "YH2", "fit": 1}, "method": "One abrupt interface between two stoichiometric slabs in vacuum, at 0 K, with the film strained to the substrate. Indices are on the axes of each space group's standard setting. Each crystal was relaxed beforehand in r²SCAN+rVV10 in VASP. The learned potential PET-MAD ranked its faces and endings, and with D3 chose the arrangement, and but for magnetic metals and some other magnets set the film's thinning and inner displacements and each slab's far face, which DFT holds as they are. r²SCAN+rVV10 in our DFT code (PAW, 480 eV, dipole correction) relaxed up to 6 Å on each side of the interface, and the same atoms of each slab alone, for up to three pairs of endings. The values are those of the pair with the highest work of separation less the cost of its two cuts, which is the potential's less what the bare slabs gain in DFT. Band edges are those of the unstrained bulk crystals in HSE06, plus any spin–orbit shift, lined up by the atoms' potentials in each slab's middle, and followed to the interface along any field there. The spin–orbit shifts of Cd₂GeAs₄ are from r²SCAN in VASP.", "check_against_measurements": {"summary": "The barriers were compared with published measurements on 249 pairs, whatever face was measured and with a pair's two barriers related by its measured gap, and were 0.45 eV off for electrons and 0.53 for holes (root mean square), with the largest misses on wide gaps. Their differences between two substrates under one metal beat predicting none, though for electrons only narrowly without the gaps of over 5 eV, but those between two metals on one substrate didn't: they were 0.44 eV off against 0.38, though 70% of those measured at 0.2 eV or more had the right sign. The works were compared with those of 62 pairs, mostly from liquid drops on ceramics or glass and then raised by 28% (the median by which the solid metals' calculated surface energies exceed their liquids' measured surface tensions), and were 0.76 J/m² too high on average, most of all on nitrides, SiC and diamond, and their differences were worse than predicting none (1.04 against 0.54 J/m²). The dipole is unchecked. Where two metals' barriers were calculated to differ by 0.65 eV or more, the measured difference was typically a third of that, so a ranking of metals is the calculation's, and may not hold in real contacts. The 25 electron barriers that were calculated at 0.6 eV or less, with 1.5 eV or more for holes, were 0.5 eV too low on average. About a fifth of the library was added after this comparison: most of its magnets, ordered alloys and semimetals, every crystal of over 24 atoms, and those with Pr, Nd or a noble gas. Eleven electron barriers with those metals, seven of them Cr's, were then 0.77 eV off, or 0.43 without Cr on BN, which was 2.2 eV too low. Three more were stopped unfinished.", "properties": {"electron barrier": {"bar": "missed, with an error in a change of substrate of 0.63 eV, against a bar of 0.40 and 1.31 for predicting no change", "least_change_taken_as_resolved": "0.65 eV"}, "hole barrier": {"bar": "missed, with an error in a change of substrate of 0.80 eV, against a bar of 0.40 and 1.71 for predicting no change", "least_change_taken_as_resolved": "0.8 eV"}}, "failed": {"a barrier's change between two metals on one substrate": "an error of 0.44 eV, against a bar of 0.40 and 0.38 for predicting no change", "work of separation": "an error in a change of 1.04 J/m², against a bar of 0.45 and 0.54 for predicting no change"}}, "known_limit": "Against measurements of liquid metals on crystals with a gap, this method's works of separation did worse than predicting no change. They are those of ideal, clean faces, and can be many times the measured ones, above all on diamond, SiC and nitrides.", "warnings": ["Only those faces of Cd₂GeAs₄ that have small cells were tried, so it may have one of lower energy.", "Nothing tests how far the two crystals would react in time, or whether this interface could be grown. Other faces, endings or oxygen contents can give very different values."], "caution": "Some of these results are doubtful; see the notes after them.", "substrate": {"formula": "Cd2GeAs4", "space_group": "Pnma", "lattice_lengths_A": [7.23, 7.416, 12.73], "face": "(100)", "cells_in_the_ending": 1, "outer_planes_before_relaxing": "Cd₂GeAs₂, As₂ at 0.5 Å, GeAs₂ at 1.2 Å, Cd₂As₂ at 1.5 Å", "on_the_relaxed_bare_face": "each element's outermost atom lies at a depth of 0.0 Å for As, 0.3 Å for Ge and 1.0 Å for Cd", "hse06_gap_eV": 0.73, "r2scan_rvv10_gap_without_spin_orbit_coupling_eV": 0.57, "spin_orbit_coupling_included": true, "bare_ionisation_energy_eV": 5.1, "bare_electron_affinity_eV": 4.37}, "film": {"formula": "YH2", "space_group": "Fm-3m", "lattice_lengths_A": [5.192, 5.192, 5.192], "face": "(111)", "cells_in_the_ending": 1, "outer_planes_before_relaxing": "H, Y at 0.7 Å, H at 1.5 Å, H at 3.0 Å", "on_the_relaxed_bare_face": "each element's outermost atom lies at a depth of 0.0 Å for H and 0.9 Å for Y", "note": "The lattice lengths are the unstrained crystal's, and the bare levels the strained film's.", "bare_work_function_eV": 2.88}, "fit": "8 cells of YH₂(111) on 1 of Cd₂GeAs₄(100), with [10-1] along [010], in 94.4 Å² and 194 atoms; the film is strained by +1.0% and +0.1% in the plane and +0.0% along its normal", "values": {"electron_barrier_eV": 0.14, "hole_barrier_eV": 0.59, "work_of_separation_J_per_m2": 1.62, "shortest_distance_across_A": 2.81, "interface_dipole_eV": -1.63}, "standard_errors": {"electron_barrier_eV": 0.06, "hole_barrier_eV": 0.06, "interface_dipole_eV": 0.06}, "definitions": {"electron_barrier_eV": "The substrate's conduction edge less the Fermi level.", "hole_barrier_eV": "The Fermi level less the substrate's valence edge.", "work_of_separation_J_per_m2": "The energy to part the interface into two relaxed slabs, with the film still strained.", "shortest_distance_across_A": "The shortest distance between an atom of the substrate and one of the film.", "interface_dipole_eV": "How far joining raises the film's levels against the substrate's, from where a common vacuum level puts them.", "standard_errors": "Rough allowances for tied endings, a field in a slab, charge in r²SCAN's bands or a semimetal's gap on the k-mesh. They aren't statistical, and leave out the method's own error."}, "search": ["the learned potential PET-MAD, with D3's dispersion, relaxed 32 placings, and has a work of separation of 1.73 J/m² for this one", "Cd₂GeAs₄ ends, before relaxing and in one cell of its face, in Cd₂GeAs₂, As₂ at 0.5 Å, GeAs₂ at 1.2 Å, Cd₂As₂ at 1.5 Å", "YH₂ ends, before relaxing and in one cell of its face, in H, Y at 0.7 Å, H at 1.5 Å, H at 3.0 Å"], "other_endings": [], "bonding": "shortest distance across 2.81 Å (H–Ge, the film's atom first); contacts within 1.17 times their covalent radii and 0.7 Å of both atoms' shortest: Y–As 15.9 per nm² at 2.90–3.44 Å, Y–Ge 4.2 per nm² at 3.03–3.47 Å, Y–Cd 8.5 per nm² at 3.04–3.69 Å", "structure": {"cell_A": [[7.416, 0.0, 0.0], [0.0, 12.73, 0.0], [0.0, 0.0, 50.4]], "symbols": "As As Cd Cd Ge As As As As Ge Cd Cd As As As As Cd Cd Ge As As As As Ge Cd Cd As As As As Cd Cd Ge As As As As Ge Cd Cd As As As As Cd Cd Ge As As As As Ge Cd Cd As As As As Cd Cd Ge As As As As Ge Cd Cd As As As As Cd Cd Ge As As As As Ge Cd Cd As As As As Cd Cd Ge As As As As Ge Cd Cd As As H Y H H Y H H Y H H Y H H Y H H Y H H Y H H Y H H Y H H Y H H Y H H Y H H Y H H Y H H Y H H Y H H Y H H Y H H Y H H Y H H Y H H Y H H Y H H Y H H Y H H Y H H Y H H Y H H Y H H Y H H Y H H Y H", "substrate_atoms": 98, "positions_from_the_learned_potential_A": [[1.86, 5.37, 7.69], [1.85, 12.38, 7.4], [0.33, 1.64, 8.3], [3.38, 1.64, 8.31], [5.56, 5.44, 7.57], [3.79, 8.62, 8.01], [7.34, 8.62, 8.01], [3.71, 4.21, 8.77], [7.41, 4.22, 8.77], [1.86, 7.5, 8.97], [0.1, 11.1, 9.04], [3.6, 11.1, 9.04], [5.57, 0.37, 9.18], [5.56, 7.47, 9.19], [1.85, 0.99, 11.26], [1.86, 6.88, 11.36], [0.18, 4.73, 11.35], [3.53, 4.73, 11.35], [5.56, 1.03, 11.48], [3.79, 10.51, 11.71], [7.33, 10.51, 11.71], [3.61, 2.23, 12.37], [0.1, 2.23, 12.37], [1.85, 11.68, 12.62], [7.23, 8.02, 12.72], [3.9, 8.02, 12.72], [5.56, 5.85, 12.72], [5.56, 11.75, 12.88], [1.85, 5.38, 14.84], [1.85, 12.22, 14.99], [0.19, 1.66, 15.0], [3.52, 1.66, 15.0], [5.56, 5.31, 15.09], [3.81, 8.59, 15.34], [7.32, 8.59, 15.34], [3.61, 4.14, 15.99], [0.1, 4.14, 15.99], [1.85, 7.42, 16.24], [7.23, 11.07, 16.33], [3.9, 11.07, 16.33], [5.56, 0.51, 16.34], [5.56, 7.35, 16.49], [1.85, 0.98, 18.45], [1.85, 6.88, 18.6], [0.19, 4.71, 18.61], [3.52, 4.71, 18.61], [5.56, 1.05, 18.7], [3.81, 10.5, 18.95], [7.32, 10.5, 18.95], [3.61, 2.23, 19.6], [0.1, 2.23, 19.6], [1.85, 11.68, 19.86], [7.23, 8.02, 19.95], [3.9, 8.02, 19.95], [5.56, 5.85, 19.95], [5.56, 11.75, 20.11], [1.85, 5.38, 22.07], [1.85, 12.22, 22.22], [0.19, 1.66, 22.23], [3.52, 1.66, 22.23], [5.56, 5.31, 22.32], [3.81, 8.59, 22.57], [7.32, 8.59, 22.57], [3.61, 4.14, 23.22], [0.1, 4.14, 23.22], [1.85, 7.42, 23.47], [7.23, 11.07, 23.56], [3.9, 11.07, 23.56], [5.56, 0.51, 23.57], [5.56, 7.35, 23.72], [1.85, 0.98, 25.68], [1.85, 6.88, 25.83], [0.19, 4.71, 25.84], [3.52, 4.71, 25.84], [5.56, 1.05, 25.93], [3.81, 10.5, 26.18], [7.32, 10.5, 26.18], [3.62, 2.25, 26.82], [0.09, 2.25, 26.82], [1.85, 11.69, 27.07], [7.2, 8.01, 27.03], [3.92, 8.01, 27.04], [5.56, 5.84, 27.17], [5.56, 11.74, 27.35], [1.86, 5.42, 29.48], [1.85, 12.3, 29.46], [0.12, 1.69, 29.38], [3.58, 1.69, 29.39], [5.56, 5.29, 29.54], [3.72, 8.67, 29.64], [7.41, 8.67, 29.64], [3.66, 4.19, 30.63], [0.05, 4.2, 30.63], [1.86, 7.53, 30.79], [7.21, 11.13, 30.72], [3.92, 11.14, 30.72], [5.56, 0.88, 30.91], [5.56, 7.48, 30.72], [0.0, 10.78, 43.0], [0.0, 8.65, 42.08], [1.85, 9.71, 41.41], [7.41, 8.65, 39.88], [1.85, 9.71, 39.12], [7.41, 10.76, 38.38], [1.85, 9.68, 36.86], [0.0, 10.74, 36.17], [7.41, 8.62, 35.32], [0.03, 10.72, 33.97], [0.0, 8.67, 33.02], [1.86, 9.73, 32.53], [5.56, 1.23, 43.0], [5.56, 11.84, 42.08], [7.41, 0.16, 41.41], [5.56, 11.83, 39.88], [7.41, 0.16, 39.12], [5.56, 1.21, 38.38], [0.01, 0.16, 36.86], [5.56, 1.22, 36.17], [5.56, 11.82, 35.46], [5.56, 1.24, 33.98], [5.56, 11.83, 33.23], [0.04, 0.13, 32.97], [3.71, 10.78, 43.0], [3.71, 8.65, 42.08], [5.56, 9.71, 41.41], [3.7, 8.65, 39.88], [5.55, 9.71, 39.12], [3.7, 10.76, 38.38], [5.56, 9.68, 36.86], [3.7, 10.74, 36.17], [3.72, 8.62, 35.32], [3.68, 10.72, 33.98], [3.71, 8.67, 33.02], [5.57, 9.7, 32.88], [1.86, 1.23, 43.0], [1.85, 11.84, 42.08], [3.71, 0.16, 41.41], [1.85, 11.83, 39.88], [3.7, 0.16, 39.12], [1.85, 1.21, 38.38], [3.7, 0.16, 36.86], [1.85, 1.23, 36.14], [1.85, 11.82, 35.41], [1.86, 1.23, 33.88], [1.86, 11.79, 33.19], [3.67, 0.13, 32.97], [0.0, 4.41, 43.0], [0.0, 2.29, 42.08], [1.85, 3.34, 41.41], [7.41, 2.28, 39.88], [1.85, 3.34, 39.12], [7.41, 4.39, 38.38], [1.85, 3.35, 36.84], [0.01, 4.39, 36.11], [7.41, 2.27, 35.31], [0.01, 4.38, 33.87], [7.38, 2.24, 32.99], [1.86, 3.26, 32.7], [5.56, 7.59, 43.0], [5.56, 5.47, 42.08], [7.41, 6.52, 41.41], [5.56, 5.47, 39.88], [7.41, 6.52, 39.12], [5.56, 7.58, 38.38], [0.0, 6.51, 36.84], [5.56, 7.56, 36.12], [5.56, 5.44, 35.29], [5.57, 7.57, 33.9], [5.57, 5.45, 33.01], [0.0, 6.52, 32.84], [3.71, 4.41, 43.0], [3.71, 2.29, 42.08], [5.56, 3.34, 41.41], [3.7, 2.28, 39.88], [5.55, 3.34, 39.12], [3.7, 4.39, 38.38], [5.56, 3.36, 36.85], [3.7, 4.39, 36.11], [3.71, 2.27, 35.31], [3.7, 4.38, 33.87], [3.75, 2.24, 33.0], [5.57, 3.34, 32.87], [1.86, 7.59, 43.0], [1.85, 5.47, 42.08], [3.71, 6.52, 41.41], [1.85, 5.47, 39.88], [3.7, 6.52, 39.12], [1.85, 7.58, 38.38], [3.71, 6.51, 36.84], [1.85, 7.56, 36.12], [1.85, 5.45, 35.27], [1.86, 7.61, 33.9], [1.86, 5.42, 32.95], [3.71, 6.52, 32.84]], "relaxed_positions_A": [[1.86, 5.37, 7.69], [1.85, 12.38, 7.4], [0.33, 1.64, 8.3], [3.38, 1.64, 8.31], [5.56, 5.44, 7.57], [3.79, 8.62, 8.01], [7.34, 8.62, 8.01], [3.71, 4.21, 8.77], [7.41, 4.22, 8.77], [1.86, 7.5, 8.97], [0.1, 11.1, 9.04], [3.6, 11.1, 9.04], [5.57, 0.37, 9.18], [5.56, 7.47, 9.19], [1.85, 0.99, 11.26], [1.86, 6.88, 11.36], [0.18, 4.73, 11.35], [3.53, 4.73, 11.35], [5.56, 1.03, 11.48], [3.79, 10.51, 11.71], [7.33, 10.51, 11.71], [3.61, 2.23, 12.37], [0.1, 2.23, 12.37], [1.85, 11.68, 12.62], [7.23, 8.02, 12.72], [3.9, 8.02, 12.72], [5.56, 5.85, 12.72], [5.56, 11.75, 12.88], [1.85, 5.38, 14.84], [1.85, 12.22, 14.99], [0.19, 1.66, 15.0], [3.52, 1.66, 15.0], [5.56, 5.31, 15.09], [3.81, 8.59, 15.34], [7.32, 8.59, 15.34], [3.61, 4.14, 15.99], [0.1, 4.14, 15.99], [1.85, 7.42, 16.24], [7.23, 11.07, 16.33], [3.9, 11.07, 16.33], [5.56, 0.51, 16.34], [5.56, 7.35, 16.49], [1.85, 0.98, 18.45], [1.85, 6.88, 18.6], [0.19, 4.71, 18.61], [3.52, 4.71, 18.61], [5.56, 1.05, 18.7], [3.81, 10.5, 18.95], [7.32, 10.5, 18.95], [3.61, 2.23, 19.6], [0.1, 2.23, 19.6], [1.85, 11.68, 19.86], [7.23, 8.02, 19.95], [3.9, 8.02, 19.95], [5.56, 5.85, 19.95], [5.56, 11.75, 20.11], [1.85, 5.38, 22.07], [1.85, 12.22, 22.22], [0.19, 1.66, 22.23], [3.52, 1.66, 22.23], [5.56, 5.31, 22.32], [3.81, 8.59, 22.57], [7.32, 8.59, 22.57], [3.61, 4.14, 23.22], [0.1, 4.14, 23.22], [1.85, 7.42, 23.47], [7.23, 11.07, 23.56], [3.9, 11.07, 23.56], [5.56, 0.51, 23.57], [5.56, 7.35, 23.72], [1.85, 0.98, 25.68], [1.85, 6.88, 25.83], [0.19, 4.71, 25.84], [3.52, 4.71, 25.84], [5.56, 1.05, 25.93], [3.81, 10.5, 26.18], [7.32, 10.5, 26.18], [3.6, 2.24, 26.83], [0.11, 2.24, 26.83], [1.85, 11.68, 27.1], [7.18, 7.99, 27.04], [3.95, 7.99, 27.04], [5.56, 5.8, 27.2], [5.56, 11.73, 27.35], [1.85, 5.43, 29.54], [1.85, 12.28, 29.48], [0.13, 1.66, 29.41], [3.58, 1.66, 29.41], [5.56, 5.27, 29.57], [3.73, 8.65, 29.63], [7.39, 8.65, 29.63], [3.64, 4.16, 30.64], [0.07, 4.16, 30.64], [1.85, 7.57, 30.8], [7.23, 11.09, 30.8], [3.9, 11.09, 30.8], [5.56, 0.88, 30.94], [5.56, 7.47, 30.72], [0.01, 10.79, 43.01], [0.01, 8.67, 42.09], [1.86, 9.72, 41.42], [7.42, 8.66, 39.89], [1.85, 9.72, 39.13], [7.42, 10.77, 38.39], [1.85, 9.68, 36.9], [0.02, 10.74, 36.2], [7.41, 8.62, 35.34], [0.0, 10.74, 34.0], [0.02, 8.68, 33.07], [1.85, 9.71, 32.62], [5.57, 1.24, 43.01], [5.57, 11.85, 42.09], [7.42, 0.17, 41.42], [5.56, 11.85, 39.89], [7.42, 0.17, 39.13], [5.56, 1.23, 38.39], [0.0, 0.16, 36.87], [5.56, 1.24, 36.19], [5.56, 11.82, 35.47], [5.56, 1.25, 34.0], [5.56, 11.83, 33.24], [0.05, 0.15, 32.98], [3.72, 10.79, 43.01], [3.72, 8.67, 42.09], [5.57, 9.72, 41.42], [3.71, 8.66, 39.89], [5.56, 9.72, 39.13], [3.71, 10.77, 38.39], [5.56, 9.69, 36.88], [3.69, 10.74, 36.2], [3.72, 8.62, 35.34], [3.71, 10.74, 34.0], [3.69, 8.68, 33.07], [5.56, 9.69, 32.89], [1.86, 1.24, 43.01], [1.86, 11.85, 42.09], [3.71, 0.17, 41.42], [1.86, 11.85, 39.89], [3.71, 0.17, 39.13], [1.86, 1.23, 38.39], [3.71, 0.16, 36.87], [1.85, 1.23, 36.18], [1.85, 11.84, 35.43], [1.85, 1.26, 33.89], [1.85, 11.76, 33.24], [3.66, 0.15, 32.98], [0.01, 4.43, 43.01], [0.01, 2.3, 42.09], [1.86, 3.36, 41.42], [7.42, 2.3, 39.89], [1.85, 3.36, 39.13], [7.42, 4.41, 38.39], [1.85, 3.36, 36.86], [0.0, 4.4, 36.14], [7.41, 2.28, 35.32], [0.02, 4.39, 33.89], [7.36, 2.26, 33.04], [1.85, 3.26, 32.69], [5.57, 7.61, 43.01], [5.57, 5.49, 42.09], [7.42, 6.54, 41.42], [5.56, 5.48, 39.89], [7.42, 6.54, 39.13], [5.56, 7.59, 38.39], [0.0, 6.52, 36.85], [5.56, 7.57, 36.15], [5.56, 5.46, 35.3], [5.56, 7.55, 33.92], [5.56, 5.46, 33.04], [-0.0, 6.52, 32.78], [3.72, 4.43, 43.01], [3.72, 2.3, 42.09], [5.57, 3.36, 41.42], [3.71, 2.3, 39.89], [5.56, 3.36, 39.13], [3.71, 4.41, 38.39], [5.56, 3.37, 36.87], [3.71, 4.4, 36.14], [3.71, 2.28, 35.32], [3.69, 4.39, 33.89], [3.77, 2.26, 33.04], [5.56, 3.36, 32.83], [1.86, 7.61, 43.01], [1.86, 5.49, 42.09], [3.71, 6.54, 41.42], [1.86, 5.48, 39.89], [3.71, 6.54, 39.13], [1.86, 7.59, 38.39], [3.71, 6.52, 36.85], [1.85, 7.59, 36.13], [1.85, 5.46, 35.29], [1.86, 7.56, 33.91], [1.86, 5.46, 32.98], [3.71, 6.52, 32.78]], "largest_force_eV_per_A": 0.018}, "notes_on_the_results": {"warnings": ["The slab of Cd₂GeAs₄ carries a field, by which its levels are put 0.43 eV lower at the interface than in its middle. The values are less sure for that.", "Alone, the slab of Cd₂GeAs₄ has states deep in its gap, as a face that isn't fully reconstructed does. Its bare levels, the dipole and the work may therefore be far from a real surface's, and so may the line-up where the crystals hardly bond.", "The comparison with measurements had no search of the whole zone, and took every spin–orbit shift from r²SCAN, so it doesn't test how the edges of Cd₂GeAs₄ are found here."]}, "run_times": ["structure search with the learned potential PET-MAD and D3 (194 atoms): 496 s on 16 vCPUs (AMD EPYC).", "r²SCAN+rVV10 potentials and edges of a bulk crystal in our DFT code (28 atoms): 20 s on 16 vCPUs (AMD EPYC).", "HSE06 band edges of a bulk crystal in our DFT code (28 atoms): 53 s on 60 vCPUs (AMD EPYC).", "r²SCAN+rVV10 relaxation of a slab in our DFT code, 3 runs (96 to 194 atoms): 42 to 531 s each on 16 vCPUs (AMD EPYC).", "r²SCAN+rVV10 single point of a slab in our DFT code (194 atoms): 299 s on 60 vCPUs (Intel Xeon).", "r²SCAN+rVV10 single point of a slab in our DFT code, 2 runs (96 to 98 atoms): 23 to 242 s each on 16 vCPUs (AMD EPYC).", "HSE06 band edges of Cd₂GeAs₄, at listed points and over the zone, in our DFT code (28 atoms): 30 s on 16 vCPUs (AMD EPYC)."]}